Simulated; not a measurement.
{"formula": "Li(NH3)At", "space_group": "P2_1", "property": "Bader charges", "method": {"name": "r²SCAN+rVV10, with Bader's analysis of the density", "program": "our DFT code", "known_error": "In our tests on over 100 crystals, our DFT code's and VASP's mean charges of an element differed by 0.01 e in the median, and by about 0.3 e at most, in perchlorates, where our DFT code's match a calculation with all the electrons."}, "notes": ["A Bader charge is not an oxidation state: in a salt it's usually smaller, and in an alloy it also counts how the atoms share the space.", "Our own script averages the atoms' charges, and gives any maximum of the density on a bond between two like atoms of a non-metal or metalloid to those atoms.", "The values leave out spin–orbit coupling.", "The remaining notes are on the crystal's structure and ground state.", "Nearly all the compounds of At from which the hull is built are copies of like elements' compounds, so a missing competing phase is likelier than usual.", "Spin–orbit coupling, left out unless a result names it, is strong in At. In our r²SCAN tests it raised four astatides' formation energies by 0.2 eV per At atom, lowered KAtF₄'s by as much, and narrowed the astatides' gaps by up to 0.9 eV.", "The gap in r²SCAN+rVV10 is typically 20 to 30% too narrow, by our tests.", "With spin–orbit coupling a gap in r²SCAN+rVV10 is usually too narrow, so it needn't be nearer the real one than the gap without."], "values": {"mean_charges_e": {"Li": 0.89, "N": -1.23, "H": 0.39, "At": -0.82}, "mean_basin_volumes_Å3": {"Li": 4.0, "N": 19.8, "H": 4.5, "At": 63.5}}, "structure": {"cell": {"a": 4.663, "b": 6.009, "c": 7.603, "beta": 107.68}, "sites": [["Li", "2a", 0.1721, 0, 0.345], ["N", "2a", 0.0728, 0.7693, 0.1469], ["H", "2a", 0.1113, 0.615, 0.2045], ["H", "2a", 0.146, 0.2698, 0.9336], ["H", "2a", 0.1969, 0.7784, 0.0576], ["At", "2a", 0.35, 0.7818, 0.6996]], "relaxed_in": "r²SCAN+rVV10", "starting_structure": "a guess, made by putting other elements into another crystal's structure, with its cell estimated from like compounds, by learned potentials and a fit to DFT's volumes"}, "ground_state": {"method": "r²SCAN+rVV10", "program": "our DFT code", "energy_above_hull_meV_per_atom": 0, "magnetic_order": "none"}, "notes_on_the_results": {"notes": ["The remaining notes are on the crystal's structure and ground state.", "The crystal's structure is within 0.1 Å of space group Cmc2_1."]}, "run_times": {"this_property": ["Our DFT code, r²SCAN+rVV10 single point with Bader charges (12 atoms, 200 k-points): 15 s on 16 vCPUs (Intel Xeon)."]}}